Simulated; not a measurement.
{"formula": "Pm6ZnSi2S14", "space_group": "P3", "property": "effective masses", "method": {"name": "r²SCAN without spin–orbit coupling or phonons, as the bare bands' conductivity masses, averaged over each edge's carriers at 300 K", "program": "Our DFT code and BoltzTraP2 26.3.1"}, "notes": ["A carrier's mass is the harmonic mean over directions.", "The distance to the next band is the least at one k-point, among the states within 0.1 eV of the edge.", "Real 4f levels, which are left out, can lie within the gap, and then take the place of a band edge.", "Coordinates of k are in the reciprocal axes of the conventional cell.", "The remaining notes are on the crystal's structure and ground state.", "Pm is calculated as trivalent, with its 4f electrons held in the core, so their moment and levels are left out. Its PAW file is pslibrary's, regenerated with an added f projector that was set by agreement with VASP.", "The gap in r²SCAN is usually too narrow, but the 4f levels that are left out, above all Pr's and Tb's, can really lie inside a wide gap, and make the real one narrower still."], "caution": "Some of these results are doubtful; see the notes after them.", "structure": {"cell": {"a": 10.117, "c": 5.703}, "sites": [["Pm", "3d", 0.1243, 0.356, 0], ["Pm", "3d", 0.3572, 0.232, 0.4954], ["Zn", "1a", 0, 0, 0.7508], ["Si", "1b", "1/3", "2/3", 0.4151], ["Si", "1c", "2/3", "1/3", 0.907], ["S", "1b", "1/3", "2/3", 0.7818], ["S", "1c", "2/3", "1/3", 0.2744], ["S", "3d", 0.0868, 0.2454, 0.5261], ["S", "3d", 0.1117, 0.5885, 0.2704], ["S", "3d", 0.2466, 0.1617, 0.0045], ["S", "3d", 0.5233, 0.1114, 0.7643]], "relaxed_in": "r²SCAN", "starting_structure": "a guess, made by putting other elements into another crystal's structure, and relaxing or resizing it with learned potentials"}, "values": {"electron_mass_mₑ": 0.84, "electron_masses_by_direction_mₑ": {"in the ab plane": 1.1, "along c": 0.6}, "electron_density_of_states_mass_mₑ": 1.3, "effective_density_of_conduction_states_at_300_K_per_cm3": 3.7e+19, "conduction_bottom_at": "near k = (0.32, 0.32, 0)", "distance_to_the_next_conduction_band_eV": 0.52, "hole_mass_mₑ": 3.0, "hole_masses_by_direction_mₑ": {"in the ab plane": 3.5, "along c": 2.4}, "hole_density_of_states_mass_mₑ": 5.7, "effective_density_of_valence_states_at_300_K_per_cm3": 3.4e+20, "valence_top_at": "Γ", "distance_to_the_next_valence_band_eV": 0.01}, "ground_state": {"method": "r²SCAN", "program": "our DFT code", "energy_above_hull_meV_per_atom": 0, "magnetic_order_without_4f_moments": "none"}, "notes_on_the_results": {"on_the_method": {"known_error": "We have no test on bands as narrow as its holes', whose masses depend strongly on the functional, and whose real carriers often hop as small polarons."}}, "run_times": {"this_property": ["Our DFT code, r²SCAN single point with band energies, 5 runs (23 atoms, 24 k-points): from 15 s (bands at 26 k-points) to 81 s (bands at 320 k-points) on 16 vCPUs, summing to 4.7 min.", "Our DFT code, r²SCAN single point with band energies, 2 runs (23 atoms, 24 k-points): 17 s (bands at 1 k-point) and 20 s (bands at 4 k-points) on 4 vCPUs (Intel Xeon).", "BoltzTraP2, band interpolation and Boltzmann transport (23 atoms, 6 bands, 400 irreducible k-points): 19 s on 4 vCPUs (AMD EPYC).", "Together these used 79 vCPU-minutes."]}}